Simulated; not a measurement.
{"subject": "Diffusion of S in place of Ni, with one Ni vacancy, along the (101) twin boundary of NiSi (MnP type)", "series": ["Vacancies, alone or with a guest, diffusing along the (101) twin boundary of NiSi (MnP type), in which the moving element changes", "Diffusion of S in place of Ni, with one Ni vacancy, along grain boundaries of NiSi (MnP type), in which the boundary changes"], "method": "Plane-wave PAW r²SCAN, at a cutoff of 480 eV, with no spin–orbit coupling, zero-point energy, tunnelling or entropy. The periodic cell has 224 sites and one defect, 10.1 Å from its images. Its size is fixed, as are the atoms at its second boundary, 13.3 Å away. The perfect crystal's cell has 96 sites, and meshes that are about as dense. A learned potential proposed the defect's forms and the hops between them, some of several atoms at once, within about 4.5 Å of the boundary. An optimiser of ours then relaxed on r²SCAN's forces the forms that might be lowest, and the forms and saddles of the lowest routes, aiming at 0.03 eV/Å, on 4 k-points and with a Gaussian smearing of 0.25 eV. Those runs had no spin. It passed by those of the host's hops that the potential, corrected by the case's DFT results, put about 0.3 eV or more under their route's top. For some lesser hop it found only a path that stays under the route's top, and no saddle. Hops in which atoms pass from site to site in a ring round the cell, or that take an antisite about half its width from the rest of the defect, were left out. Each relaxed hop was traced from end to end, in steps that move no atom by more than about 1 Å, so a short one may have no points but its ends and its top. No frequencies were calculated. Each energy is a single point on 21 k-points, with a search for lower electronic states, extrapolated from a smearing of 0.15 eV. There the program solves a few k-points and interpolates to the rest, and the search's trials take a coarser mesh. The other methods are such single points on r²SCAN's deciding structures, on 21 k-points, scaled to their own volume of NiSi: PBEsol (360 eV, lengths × 0.9978) and RPBE (360 eV, lengths × 1.0162). Lengths, charges and moments are r²SCAN's. A route is a chain of hops that carries S on without end, at least partly along the named direction, and its migration barrier is its highest point over that defect's lowest form. A guest and its vacancy or extra atom travel together, within about half the cell's width, so routes on which they part are left out. Of the host's atoms only Ni was sent from site to site, so forms and routes with antisites weren't sought, though any that turned up count. They could raise or lower the barrier. Each migration barrier counts from the lowest state in its own cell, so where the boundary binds the mover it can have a higher one than the crystal and still carry more.", "known_errors": "In random cases without a gap, a second search, twice as hard and on another potential, changed the easiest direction's value by 0.03 eV on average (2% of the mean value), and by over 0.1 eV in 4 of 32, and the other direction's by 0.02 eV on average (1% of the mean value), and by over 0.1 eV in 3 of 32. In tests, mostly of metals' grain boundaries, a new search in a cell of about twice the area changed the easiest direction's value by 0.15 eV on average (8% of the mean value), and by over 0.1 eV in 7 of 12, and the other direction's by 0.13 eV on average (6% of the mean value), and by over 0.1 eV in 3 of 11. One ordered boundary or interface at 0 K isn't a real one, which is more disordered and has many routes. ", "lab_check": "Too few measurements could be compared to pass or fail our migration barriers in conducting compounds. The mean error of r²SCAN was 1.56 eV for 3 loosely measured activation energies of guests in films of TiN (205% of their size, with all of ours too high). Such measurements disagree widely, and a film may have open gaps between its grains.", "clean_boundary": {"method": "r²SCAN", "crystal": "MnP type", "disorientation_deg": 85.01, "energy_J_m2": 0.573, "excess_volume_A": 0.15, "roomiest_hole_radius_A": 2.06, "roomiest_hole_radius_in_the_bulk_A": 1.93, "repeat_in_coincidence_cells": 2, "found_by": "A search of 978 trials on interatomic potentials, ranked by the learned PET-MAD, varied the grains' slide, the boundary's number of atoms and its repeat, at the crystal's composition. r²SCAN relaxed the lowest candidates, and this is the lowest of those that ended soundly, or the simplest that ties with it."}, "doubts": ["At the boundary a lone Ni vacancy's lowest route passes through antisites in r²SCAN. Those weren't sought systematically beside the guest, so the guest's barrier may be too high, and its values don't compare with that vacancy's.", "Some of these results are doubtful; see the notes after them."], "in_the_perfect_crystal": [{"defect": "S in place of Ni, with one Ni vacancy", "searched": {"PET-MAD": {"starts": 44, "forms": 37, "paths": 223}, "r²SCAN": {"forms": 5, "paths": 4, "further_tops_looked_at": 1}}, "forms": [{"form": "A", "S": {"neighbours_A": {"Si": [2.15, 2.15, 2.18]}, "next_atom_beyond_those_A": 2.84, "Voronoi_volume_A3": 15.7, "from_the_nearest_Ni_site_A": 1.06, "Bader_charge_e": -1.65}, "emptiest_Ni_site_before_it_was_emptied": {"neighbours_A": {"Si": [2.26, 2.31, 2.31, 2.36, 2.39, 2.39], "Ni": [2.64, 2.64, 2.69, 2.69]}, "next_atom_beyond_those_A": 3.34, "Voronoi_volume_A3": 11.5}, "nearest_atom_to_that_site_now_A": 1.59, "S_to_that_A": 1.59, "over_the_lowest_form_eV": {"r²SCAN": 0.0}}, {"form": "B", "S": {"neighbours_A": {"Si": [2.1, 2.18, 2.33], "Ni": [2.2]}, "next_atom_beyond_those_A": 2.75, "Voronoi_volume_A3": 14.4, "from_the_nearest_Ni_site_A": 1.49, "Bader_charge_e": -1.51}, "emptiest_Ni_site_before_it_was_emptied": {"neighbours_A": {"Si": [2.26, 2.31, 2.31, 2.36, 2.39, 2.39], "Ni": [2.64, 2.64, 2.69, 2.69]}, "next_atom_beyond_those_A": 3.34, "Voronoi_volume_A3": 11.5}, "nearest_atom_to_that_site_now_A": 1.55, "S_to_that_A": 1.55, "over_the_lowest_form_eV": {"r²SCAN": 0.5}}, {"form": "C", "S": {"neighbours_A": {"Si": [2.12, 2.13, 2.35], "Ni": [2.16]}, "next_atom_beyond_those_A": 2.88, "Voronoi_volume_A3": 14.1, "from_the_nearest_Ni_site_A": 1.26, "Bader_charge_e": -1.52}, "emptiest_Ni_site_before_it_was_emptied": {"neighbours_A": {"Si": [2.26, 2.31, 2.31, 2.36, 2.39, 2.39], "Ni": [2.64, 2.64, 2.69, 2.69]}, "next_atom_beyond_those_A": 3.34, "Voronoi_volume_A3": 11.5}, "nearest_atom_to_that_site_now_A": 2.0, "S_to_that_A": 2.12, "over_the_lowest_form_eV": {"r²SCAN": 0.91}}, {"form": "D", "S": {"neighbours_A": {"Si": [2.14, 2.18, 2.33, 2.57], "Ni": [2.22]}, "next_atom_beyond_those_A": 3.17, "Voronoi_volume_A3": 14.5, "from_the_nearest_Ni_site_A": 1.58, "Bader_charge_e": -1.5}, "emptiest_Ni_site_before_it_was_emptied": {"neighbours_A": {"Si": [2.26, 2.31, 2.31, 2.36, 2.39, 2.39], "Ni": [2.64, 2.64, 2.69, 2.69]}, "next_atom_beyond_those_A": 3.34, "Voronoi_volume_A3": 11.5}, "nearest_atom_to_that_site_now_A": 1.76, "S_to_that_A": 1.88, "host_atoms_well_off_their_sites": 1, "over_the_lowest_form_eV": {"r²SCAN": 1.78}}], "main_hops": [{"hop": 1, "between_forms": ["B", "B"], "atoms_that_move_A": [["S", 1.42]], "S_at_the_top": {"neighbours_A": {"Si": [2.17, 2.18]}, "next_atom_beyond_those_A": 2.51, "Voronoi_volume_A3": 14.4, "Bader_charge_e": -1.33}, "top_over_its_two_ends_eV": {"r²SCAN": [0.66, 0.66]}, "top_over_the_lowest_form_eV": {"r²SCAN": 1.15}}, {"hop": 2, "between_forms": ["C", "D"], "atoms_that_move_A": [["Ni", 2.02]], "Ni_at_the_top": {"neighbours_A": {"S": [2.12], "Si": [2.13, 2.25, 2.27, 2.62], "Ni": [2.42, 2.59]}, "next_atom_beyond_those_A": 3.07, "Voronoi_volume_A3": 12.5, "Bader_charge_e": -0.4}, "top_over_its_two_ends_eV": {"r²SCAN": [1.23, 0.37]}, "top_over_the_lowest_form_eV": {"r²SCAN": 2.14}}], "lowest_route_in_any_direction": {"hops_in_a_repeat": 12, "repeat_A": 3.34, "highest_hop": 2, "migration_barrier_eV": {"r²SCAN": 2.14, "PBEsol": 1.97, "RPBE": 1.83}}}], "at_the_boundary": [{"defect": "S in place of Ni, with one Ni vacancy", "searched": {"PET-MAD": {"starts": 212, "forms": 360, "paths": 479}, "r²SCAN": {"forms": 38, "paths": 21, "further_tops_looked_at": 13}}, "forms": [{"form": "A", "S": {"height_A": 0.16, "neighbours_A": {"Ni": [2.18, 2.33, 2.33], "Si": [2.4]}, "next_atom_beyond_those_A": 2.91, "Voronoi_volume_A3": 16.1, "from_the_nearest_Ni_site_A": 2.09, "Bader_charge_e": -0.81}, "emptiest_Ni_site_before_it_was_emptied": {"height_A": 0.34, "neighbours_A": {"Si": [2.26, 2.31, 2.32, 2.38, 2.42], "Ni": [2.54, 2.58, 2.65, 2.78, 2.82]}, "next_atom_beyond_those_A": 3.23, "Voronoi_volume_A3": 12.2}, "nearest_atom_to_that_site_now_A": 2.09, "S_to_that_A": 2.09, "host_atoms_well_off_their_sites": 1, "over_the_lowest_form_eV": {"r²SCAN": 0.0}}, {"form": "B", "S": {"height_A": 0.24, "neighbours_A": {"Ni": [2.23, 2.32, 2.32], "Si": [2.24]}, "next_atom_beyond_those_A": 2.83, "Voronoi_volume_A3": 16.3, "from_the_nearest_Ni_site_A": 2.12, "Bader_charge_e": -0.93}, "emptiest_Ni_site_before_it_was_emptied": {"height_A": 0.34, "neighbours_A": {"Si": [2.26, 2.31, 2.32, 2.38, 2.42], "Ni": [2.54, 2.58, 2.65, 2.78, 2.82]}, "next_atom_beyond_those_A": 3.23, "Voronoi_volume_A3": 12.2}, "nearest_atom_to_that_site_now_A": 2.12, "S_to_that_A": 2.13, "host_atoms_well_off_their_sites": 1, "over_the_lowest_form_eV": {"r²SCAN": 0.05}}, {"form": "C", "S": {"height_A": 0.04, "neighbours_A": {"Ni": [2.25, 2.28, 2.3, 2.31]}, "next_atom_beyond_those_A": 2.84, "Voronoi_volume_A3": 15.3, "from_the_nearest_Ni_site_A": 1.84, "Bader_charge_e": -0.63}, "emptiest_Ni_site_before_it_was_emptied": {"height_A": 0.34, "neighbours_A": {"Si": [2.26, 2.31, 2.32, 2.38, 2.42], "Ni": [2.54, 2.58, 2.65, 2.78, 2.82]}, "next_atom_beyond_those_A": 3.23, "Voronoi_volume_A3": 12.2}, "nearest_atom_to_that_site_now_A": 1.86, "S_to_that_A": 3.28, "host_atoms_well_off_their_sites": 1, "over_the_lowest_form_eV": {"r²SCAN": 0.14}}, {"form": "D", "S": {"height_A": 0.04, "neighbours_A": {"Ni": [2.25, 2.28, 2.3, 2.31]}, "next_atom_beyond_those_A": 2.83, "Voronoi_volume_A3": 15.3, "from_the_nearest_Ni_site_A": 1.83, "Bader_charge_e": -0.63}, "emptiest_Ni_site_before_it_was_emptied": {"height_A": 0.34, "neighbours_A": {"Si": [2.26, 2.31, 2.32, 2.38, 2.42], "Ni": [2.54, 2.58, 2.65, 2.78, 2.82]}, "next_atom_beyond_those_A": 3.23, "Voronoi_volume_A3": 12.2}, "nearest_atom_to_that_site_now_A": 1.86, "S_to_that_A": 3.28, "host_atoms_well_off_their_sites": 1, "over_the_lowest_form_eV": {"r²SCAN": 0.14}}, {"form": "E", "S": {"height_A": 0.04, "neighbours_A": {"Ni": [2.26, 2.32, 2.49], "Si": [2.3]}, "next_atom_beyond_those_A": 2.96, "Voronoi_volume_A3": 16.6, "from_the_nearest_Ni_site_A": 1.87, "Bader_charge_e": -0.91}, "emptiest_Ni_site_before_it_was_emptied": {"height_A": 0.34, "neighbours_A": {"Si": [2.26, 2.31, 2.32, 2.38, 2.42], "Ni": [2.54, 2.58, 2.65, 2.78, 2.82]}, "next_atom_beyond_those_A": 3.23, "Voronoi_volume_A3": 12.2}, "nearest_atom_to_that_site_now_A": 1.97, "S_to_that_A": 1.97, "host_atoms_well_off_their_sites": 1, "over_the_lowest_form_eV": {"r²SCAN": 0.33}}, {"form": "F", "S": {"height_A": 1.2, "neighbours_A": {"Si": [2.21, 2.21, 2.25]}, "next_atom_beyond_those_A": 2.93, "Voronoi_volume_A3": 15.8, "from_the_nearest_Ni_site_A": 0.9, "Bader_charge_e": -1.46}, "emptiest_Ni_site_before_it_was_emptied": {"height_A": 0.34, "neighbours_A": {"Si": [2.26, 2.31, 2.32, 2.38, 2.42], "Ni": [2.54, 2.58, 2.65, 2.78, 2.82]}, "next_atom_beyond_those_A": 3.23, "Voronoi_volume_A3": 12.2}, "nearest_atom_to_that_site_now_A": 2.08, "S_to_that_A": 2.92, "over_the_lowest_form_eV": {"r²SCAN": 0.67}}, {"form": "G", "S": {"height_A": 0.11, "neighbours_A": {"Ni": [2.19, 2.19, 2.3], "Si": [2.28]}, "next_atom_beyond_those_A": 2.83, "Voronoi_volume_A3": 15.4, "from_the_nearest_Ni_site_A": 1.52, "Bader_charge_e": -0.9}, "emptiest_Ni_site_before_it_was_emptied": {"height_A": 1.7, "neighbours_A": {"Si": [2.25, 2.3, 2.32, 2.34, 2.35, 2.37], "Ni": [2.58, 2.65, 2.66]}, "next_atom_beyond_those_A": 3.09, "Voronoi_volume_A3": 11.7}, "nearest_atom_to_that_site_now_A": 2.0, "S_to_that_A": 2.64, "host_atoms_well_off_their_sites": 1, "over_the_lowest_form_eV": {"r²SCAN": 0.72}}, {"form": "H", "S": {"height_A": 0.1, "neighbours_A": {"Ni": [2.18, 2.27, 2.3, 2.39], "Si": [2.34]}, "next_atom_beyond_those_A": 2.95, "Voronoi_volume_A3": 14.4, "from_the_nearest_Ni_site_A": 2.02, "Bader_charge_e": -0.86}, "emptiest_Ni_site_before_it_was_emptied": {"height_A": 1.91, "neighbours_A": {"Si": [2.24, 2.25, 2.29, 2.29, 2.35, 2.35], "Ni": [2.54, 2.54, 2.55]}, "next_atom_beyond_those_A": 3.35, "Voronoi_volume_A3": 10.8}, "nearest_atom_to_that_site_now_A": 2.05, "S_to_that_A": 3.92, "host_atoms_well_off_their_sites": 1, "over_the_lowest_form_eV": {"r²SCAN": 0.87}}, {"form": "I", "S": {"height_A": 0.83, "neighbours_A": {"Si": [2.14], "Ni": [2.33, 2.35, 2.42]}, "next_atom_beyond_those_A": 2.8, "Voronoi_volume_A3": 15.4, "from_the_nearest_Ni_site_A": 0.62, "Bader_charge_e": -0.99}, "emptiest_Ni_site_before_it_was_emptied": {"height_A": 1.7, "neighbours_A": {"Si": [2.25, 2.3, 2.32, 2.34, 2.35, 2.37], "Ni": [2.58, 2.65, 2.66]}, "next_atom_beyond_those_A": 3.09, "Voronoi_volume_A3": 11.7}, "nearest_atom_to_that_site_now_A": 1.86, "S_to_that_A": 4.68, "host_atoms_well_off_their_sites": 1, "over_the_lowest_form_eV": {"r²SCAN": 1.39}}, {"form": "J", "S": {"height_A": 0.39, "neighbours_A": {"Ni": [2.12, 2.18, 2.18, 2.21]}, "next_atom_beyond_those_A": 2.8, "Voronoi_volume_A3": 13.6, "from_the_nearest_Ni_site_A": 2.03, "Bader_charge_e": -0.57}, "antisites": ["Ni on Si, 2.3 Å from the empty site"], "atoms_between_sites": ["S", "Si", "Si"], "element_of_the_empty_site": "Ni", "emptiest_Ni_site_before_it_was_emptied": {"height_A": 1.78, "neighbours_A": {"Si": [2.29, 2.31, 2.32, 2.32, 2.37, 2.37]}, "next_atom_beyond_those_A": 2.63, "Voronoi_volume_A3": 11.8}, "nearest_atom_to_that_site_now_A": 1.78, "S_to_that_A": 3.97, "host_atoms_well_off_their_sites": 3, "over_the_lowest_form_eV": {"r²SCAN": 1.56}}, {"form": "K", "S": {"height_A": 0.23, "neighbours_A": {"Ni": [2.11, 2.16, 2.25, 2.25]}, "next_atom_beyond_those_A": 2.87, "Voronoi_volume_A3": 15.5, "from_the_nearest_Ni_site_A": 2.01, "Bader_charge_e": -0.59}, "emptiest_Ni_site_before_it_was_emptied": {"height_A": 0.34, "neighbours_A": {"Si": [2.26, 2.31, 2.32, 2.38, 2.42], "Ni": [2.54, 2.58, 2.65, 2.78, 2.82]}, "next_atom_beyond_those_A": 3.23, "Voronoi_volume_A3": 12.2}, "nearest_atom_to_that_site_now_A": 2.11, "S_to_that_A": 2.38, "host_atoms_well_off_their_sites": 3, "over_the_lowest_form_eV": {"r²SCAN": 1.68}}], "main_hops": [{"hop": 1, "between_forms": ["F", "D"], "atoms_that_move_A": [["Si", 1.57], ["S", 1.56]], "S_at_the_top": {"height_A": 0.68, "neighbours_A": {"Si": [2.17], "Ni": [2.24, 2.4]}, "next_atom_beyond_those_A": 2.64, "Voronoi_volume_A3": 14.8, "Bader_charge_e": -0.98}, "top_over_its_two_ends_eV": {"r²SCAN": [0.65, 1.19]}, "top_over_the_lowest_form_eV": {"r²SCAN": 1.33}}, {"hop": 2, "between_forms": ["K", "one that isn't listed"], "atoms_that_move_A": [["Si", 1.28], ["Ni", 1.06]], "Si_at_the_top": {"height_A": 1.48, "neighbours_A": {"Ni": [2.17, 2.22, 2.22]}, "next_atom_beyond_those_A": 2.59, "Voronoi_volume_A3": 14.3, "Bader_charge_e": 0.63}, "top_over_the_lowest_form_eV": {"r²SCAN": 1.78}}, {"hop": 3, "between_forms": ["K", "J"], "atoms_that_move_A": [["Ni", 1.81]], "Ni_at_the_top": {"height_A": 1.06, "neighbours_A": {"S": [2.11], "Si": [2.15, 2.15, 2.27]}, "next_atom_beyond_those_A": 2.58, "Voronoi_volume_A3": 13.8, "Bader_charge_e": -0.55}, "top_over_its_two_ends_eV": {"r²SCAN": [0.1, 0.22]}, "top_over_the_lowest_form_eV": {"r²SCAN": 1.78}}, {"hop": 4, "between_forms": ["G", "I"], "atoms_that_move_A": [["S", 2.07], ["Si", 1.08]], "S_at_the_top": {"height_A": 0.16, "neighbours_A": {"Ni": [2.3, 2.35], "Si": [2.48, 2.48, 2.49, 2.64]}, "next_atom_beyond_those_A": 3.01, "Voronoi_volume_A3": 14.7, "Bader_charge_e": -0.86}, "top_over_its_two_ends_eV": {"r²SCAN": [1.12, 0.45]}, "top_over_the_lowest_form_eV": {"r²SCAN": 1.84}}, {"hop": 5, "between_forms": ["one that isn't listed", "one that isn't listed"], "atoms_that_move_A": [["Ni", 2.11]], "Ni_at_the_top": {"height_A": 0.97, "neighbours_A": {"Si": [2.2, 2.24, 2.28, 2.4]}, "next_atom_beyond_those_A": 2.65, "Voronoi_volume_A3": 13.3, "Bader_charge_e": -0.42}, "top_over_the_lowest_form_eV": {"r²SCAN": 1.97}}, {"hop": 6, "between_forms": ["one that isn't listed", "one that isn't listed"], "atoms_that_move_A": [["Ni", 4.11]], "Ni_at_the_top": {"height_A": 0.41, "neighbours_A": {"S": [2.11], "Si": [2.27, 2.44, 2.56], "Ni": [2.47, 2.6, 2.69]}, "next_atom_beyond_those_A": 2.83, "Voronoi_volume_A3": 13.8, "Bader_charge_e": 0.03}, "top_over_the_lowest_form_eV": {"r²SCAN": 2.0}}, {"hop": 7, "between_forms": ["H", "E"], "atoms_that_move_A": [["Ni", 3.23]], "Ni_at_the_top": {"height_A": 1.14, "neighbours_A": {"Si": [2.18, 2.2, 2.21], "S": [2.27]}, "next_atom_beyond_those_A": 2.72, "Voronoi_volume_A3": 13.4, "Bader_charge_e": -0.38}, "top_over_its_two_ends_eV": {"r²SCAN": [1.21, 1.75]}, "top_over_the_lowest_form_eV": {"r²SCAN": 2.08}}], "lowest_route_along_[010]": {"hops_in_a_repeat": 20, "repeat_A": {"[010]": 6.69, "[-101]": 0.0}, "highest_hop": 7, "migration_barrier_eV": {"r²SCAN": 2.08, "PBEsol": 1.94, "RPBE": 1.77}}, "lowest_route_along_[-101]": {"hops_in_a_repeat": 22, "repeat_A": {"[010]": 0.0, "[-101]": 7.56}, "highest_hop": 3, "migration_barrier_eV": {"r²SCAN": 1.78, "PBEsol": 1.72, "RPBE": 1.59}}}], "result": {"in the perfect crystal": {"migration_barrier_eV": {"r²SCAN": 2.14, "PBEsol": 1.97, "RPBE": 1.83}}, "along [010]": {"migration_barrier_eV": {"r²SCAN": 2.08, "PBEsol": 1.94, "RPBE": 1.77}}, "along [-101]": {"migration_barrier_eV": {"r²SCAN": 1.78, "PBEsol": 1.72, "RPBE": 1.59}}, "segregation_energy_eV_negative_if_bound": {"r²SCAN": -1.82, "PBEsol": -1.66, "RPBE": -1.48}, "easiest_top_over_the_lowest_state_in_the_perfect_crystal_eV": {"r²SCAN": -0.04, "PBEsol": 0.06, "RPBE": 0.11}, "easiest_direction_less_the_perfect_crystal_eV": {"r²SCAN": -0.36, "PBEsol": -0.25, "RPBE": -0.24}, "agreement": "The methods agree on the sign. In r²SCAN, PBEsol and RPBE the migration barrier is lower along the boundary. They span 0.12 eV, or 33% of the largest.", "with_the_segregation_energy_counted": {"about": "That difference plus the segregation energy is the change in the activation energy of the flux that this defect carries, while it's dilute and in equilibrium with the perfect crystal. A strongly bound one soon fills its sites, and then gains less. Another defect may carry more.", "easiest_direction_less_the_perfect_crystal_eV": {"r²SCAN": -2.18, "PBEsol": -1.91, "RPBE": -1.72}, "agreement": "The methods agree on the sign. In r²SCAN, PBEsol and RPBE that flux has a lower activation energy along the boundary. They span 0.46 eV, or 21% of the largest."}, "log10_rates": {"about": "The common logarithm of (kT/h) exp(−E/kT), per second, with that migration barrier as E. The prefactor is assumed, and entropies and correlation are left out, so it may be off by a few powers of ten. It's for a defect that is already there.", "at_100_C": {"easiest direction": {"r²SCAN": -11.2, "PBEsol": -10.3, "RPBE": -8.6, "spread": 2.6}, "perfect crystal": {"r²SCAN": -16.0, "PBEsol": -13.7, "RPBE": -11.8, "spread": 4.2}}, "at_400_C": {"easiest direction": {"r²SCAN": -0.2, "PBEsol": 0.3, "RPBE": 1.2, "spread": 1.4}, "perfect crystal": {"r²SCAN": -2.9, "PBEsol": -1.6, "RPBE": -0.6, "spread": 2.3}}}}, "structures": {"of": "S in place of Ni, with one Ni vacancy, at the boundary, relaxed in r²SCAN", "cell_A": [[6.6893, 7.5588, 0.0], [-6.6893, 7.5588, 0.0], [0.0, 0.0, 26.6576]], "boundary_at_z_A": 13.33, "symbols": "Si Si Si Si Si Si Si Si Si Si Si Si Si Si Si Si Ni Ni Ni Ni Ni Ni Ni Ni Ni Ni Ni Ni Ni Ni Ni Ni Ni Ni Ni Ni Ni Ni Ni Ni Si Si Si Si Si Si Si Si Si Si Si Si Si Si Si Si Si Si Si Si Si Si Si Si Si Si Si Si Si Si Si Si Si Si Si Si Si Si Si Si Si Si Si Si Si Si Si Si Si Si Si Si Si Si Si Si Si Si Si Si Si Si Si Si Si Si Si Si Si Si Si Si Si Si Si Si Si Si Si Si Si Si Si Si Si Si Si Si Si Si Si Si Si Si Si Si Ni Ni Ni Ni Ni Ni Ni Ni Ni Ni Ni Ni Ni Ni Ni Ni Ni Ni Ni Ni Ni Ni Ni Ni Ni Ni Ni Ni Ni Ni Ni Ni Ni Ni Ni Ni Ni Ni Ni Ni Ni Ni Ni Ni Ni Ni Ni Ni Ni Ni Ni Ni Ni Ni Ni Ni Ni Ni Ni Ni Ni Ni Ni Ni Ni Ni Ni Ni Ni Ni Ni Ni Ni Ni Ni Ni Ni Ni Ni Ni Ni Ni Ni Ni Ni Ni S", "lowest_form_A": [[2.51, 5.13, 0.21], [5.85, 4.46, 0.3], [0.84, 1.82, 1.82], [4.18, 1.82, 1.82], [0.84, 5.6, 24.84], [4.18, 5.6, 24.84], [5.85, 0.68, 26.36], [2.51, 1.35, 26.45], [2.51, 12.69, 0.21], [5.85, 12.02, 0.3], [0.84, 9.38, 1.82], [4.18, 9.38, 1.82], [0.84, 13.16, 24.84], [4.18, 13.16, 24.84], [5.85, 8.24, 26.36], [2.51, 8.91, 26.45], [0.57, 6.38, 0.34], [4.44, 6.38, 0.34], [0.96, 4.14, 1.7], [4.05, 4.14, 1.7], [2.51, 0.21, 1.78], [5.85, 0.26, 1.91], [5.85, 4.04, 24.75], [2.51, 3.99, 24.88], [0.96, 0.36, 24.96], [4.05, 0.36, 24.96], [4.44, 2.61, 26.31], [0.57, 2.6, 26.31], [0.57, 13.94, 0.34], [4.44, 13.94, 0.34], [0.96, 11.7, 1.7], [4.05, 11.7, 1.7], [2.51, 7.77, 1.78], [5.85, 7.82, 1.91], [5.85, 11.6, 24.75], [2.51, 11.55, 24.88], [0.96, 7.92, 24.96], [4.05, 7.92, 24.96], [4.44, 10.16, 26.31], [0.57, 10.16, 26.31], [0.84, 6.3, 2.58], [4.18, 6.3, 2.58], [5.85, 4.37, 3.2], [2.51, 4.4, 3.32], [2.5, 1.3, 3.83], [5.86, 1.3, 3.88], [4.18, 5.94, 5.7], [0.84, 5.95, 5.69], [4.18, 2.85, 6.29], [0.82, 2.85, 6.29], [5.86, 0.92, 7.0], [2.5, 0.93, 7.01], [5.85, 5.39, 7.65], [2.51, 5.39, 7.67], [0.82, 2.48, 9.42], [4.18, 2.48, 9.45], [4.18, 6.91, 10.06], [0.79, 6.97, 10.12], [5.86, 5.04, 10.86], [2.5, 5.04, 10.86], [5.9, 1.99, 11.41], [2.47, 1.99, 11.41], [0.82, 6.84, 13.0], [4.18, 6.72, 13.09], [4.18, 1.02, 13.02], [0.8, 3.14, 13.63], [2.48, 5.8, 15.35], [5.88, 5.79, 15.35], [2.52, 1.33, 15.83], [5.84, 1.33, 15.83], [0.84, 3.24, 16.51], [4.18, 3.14, 16.63], [4.18, 6.27, 17.26], [0.81, 6.29, 17.25], [2.52, 1.63, 19.0], [5.84, 1.62, 19.02], [2.5, 4.72, 19.66], [5.86, 4.71, 19.67], [0.82, 6.64, 20.37], [4.18, 6.65, 20.37], [0.84, 2.18, 20.96], [4.18, 2.18, 20.98], [5.86, 5.09, 22.78], [2.5, 5.09, 22.83], [2.51, 0.63, 23.34], [5.85, 0.59, 23.46], [0.83, 2.52, 24.07], [4.18, 2.52, 24.07], [0.83, 13.86, 2.58], [4.18, 13.86, 2.58], [5.86, 11.93, 3.19], [2.51, 11.96, 3.31], [2.51, 8.86, 3.82], [5.85, 8.86, 3.88], [4.18, 13.49, 5.66], [0.83, 13.51, 5.69], [4.18, 10.4, 6.28], [0.84, 10.41, 6.29], [5.85, 8.47, 7.03], [2.51, 8.48, 7.04], [5.86, 12.94, 7.63], [2.5, 12.94, 7.64], [0.85, 10.04, 9.42], [4.18, 10.03, 9.49], [4.18, 14.49, 9.95], [0.88, 14.53, 10.12], [5.86, 12.59, 10.73], [2.5, 12.59, 10.73], [5.84, 9.52, 11.49], [2.51, 9.52, 11.49], [0.86, 14.4, 13.0], [4.18, 13.58, 13.15], [4.18, 10.1, 13.51], [0.87, 10.69, 13.62], [2.49, 13.29, 15.15], [5.87, 13.29, 15.15], [2.5, 8.85, 15.92], [5.87, 8.85, 15.92], [0.83, 10.8, 16.51], [4.18, 10.73, 16.66], [4.18, 13.83, 17.15], [0.86, 13.85, 17.25], [2.49, 9.19, 19.0], [5.87, 9.18, 19.01], [2.51, 12.27, 19.63], [5.86, 12.27, 19.63], [0.84, 14.2, 20.37], [4.18, 14.19, 20.37], [0.84, 9.74, 20.96], [4.18, 9.72, 20.98], [5.85, 12.64, 22.78], [2.51, 12.64, 22.84], [2.51, 8.18, 23.34], [5.86, 8.15, 23.46], [0.83, 10.08, 24.07], [4.18, 10.08, 24.07], [0.83, 2.86, 4.02], [4.18, 2.86, 4.03], [2.51, 6.6, 4.14], [5.85, 6.57, 4.14], [4.18, 0.65, 5.45], [0.83, 0.65, 5.45], [5.85, 4.36, 5.51], [2.51, 4.36, 5.55], [4.18, 6.97, 7.81], [0.83, 6.97, 7.82], [5.85, 3.12, 7.85], [2.5, 3.13, 7.86], [0.85, 4.77, 9.2], [4.18, 4.74, 9.21], [5.86, 0.91, 9.27], [2.5, 0.91, 9.27], [0.83, 3.54, 11.42], [4.18, 3.5, 11.48], [6.02, 8.68, 13.67], [2.54, 7.21, 11.59], [6.29, 1.22, 13.62], [2.07, 1.22, 13.62], [5.76, 3.57, 15.01], [2.6, 3.57, 15.01], [4.18, 7.34, 15.2], [0.83, 7.3, 15.22], [5.85, 4.7, 17.4], [2.51, 4.7, 17.4], [4.18, 0.95, 17.43], [0.88, 1.02, 17.43], [2.5, 6.92, 18.81], [5.86, 6.92, 18.81], [0.85, 3.21, 18.83], [4.18, 3.22, 18.87], [2.51, 0.59, 21.11], [5.85, 0.59, 21.16], [0.83, 4.44, 21.21], [4.18, 4.44, 21.22], [5.86, 2.8, 22.52], [2.5, 2.83, 22.52], [0.82, 6.65, 22.64], [4.18, 6.65, 22.64], [0.83, 10.42, 4.02], [4.18, 10.42, 4.02], [2.5, 14.16, 4.13], [5.86, 14.13, 4.14], [4.17, 8.21, 5.45], [0.85, 8.21, 5.45], [5.86, 11.92, 5.49], [2.51, 11.92, 5.54], [4.18, 14.53, 7.75], [0.84, 14.53, 7.82], [5.84, 10.68, 7.86], [2.52, 10.68, 7.87], [0.82, 12.33, 9.2], [4.18, 12.29, 9.18], [5.85, 8.46, 9.3], [2.51, 8.46, 9.3], [0.84, 11.1, 11.42], [4.18, 11.14, 11.51], [5.64, 14.78, 11.64], [2.72, 14.78, 11.64], [2.26, 12.49, 12.97], [6.1, 12.49, 12.97], [5.82, 7.21, 11.59], [2.34, 8.68, 13.67], [5.71, 10.99, 15.03], [2.65, 10.99, 15.03], [4.18, 14.9, 15.08], [0.84, 14.86, 15.21], [5.86, 12.27, 17.36], [2.51, 12.27, 17.36], [4.18, 8.53, 17.48], [0.79, 8.58, 17.44], [2.53, 14.48, 18.79], [5.83, 14.48, 18.8], [0.82, 10.77, 18.83], [4.18, 10.77, 18.88], [2.5, 8.16, 21.12], [5.86, 8.15, 21.16], [0.85, 12.0, 21.21], [4.18, 11.99, 21.2], [5.85, 10.35, 22.52], [2.51, 10.39, 22.52], [0.84, 14.21, 22.64], [4.18, 14.21, 22.63], [4.18, 4.35, 13.48]], "top_of_the_easiest_route_A": [[2.51, 5.13, 0.21], [5.85, 4.46, 0.3], [0.84, 1.82, 1.82], [4.18, 1.82, 1.82], [0.84, 5.6, 24.84], [4.18, 5.6, 24.84], [5.85, 0.68, 26.36], [2.51, 1.35, 26.45], [2.51, 12.69, 0.21], [5.85, 12.02, 0.3], [0.84, 9.38, 1.82], [4.18, 9.38, 1.82], [0.84, 13.16, 24.84], [4.18, 13.16, 24.84], [5.85, 8.24, 26.36], [2.51, 8.91, 26.45], [0.57, 6.38, 0.34], [4.44, 6.38, 0.34], [0.96, 4.14, 1.7], [4.05, 4.14, 1.7], [2.51, 0.21, 1.78], [5.85, 0.26, 1.91], [5.85, 4.04, 24.75], [2.51, 3.99, 24.88], [0.96, 0.36, 24.96], [4.05, 0.36, 24.96], [4.44, 2.61, 26.31], [0.57, 2.6, 26.31], [0.57, 13.94, 0.34], [4.44, 13.94, 0.34], [0.96, 11.7, 1.7], [4.05, 11.7, 1.7], [2.51, 7.77, 1.78], [5.85, 7.82, 1.91], [5.85, 11.6, 24.75], [2.51, 11.55, 24.88], [0.96, 7.92, 24.96], [4.05, 7.92, 24.96], [4.44, 10.16, 26.31], [0.57, 10.16, 26.31], [0.83, 6.3, 2.58], [4.18, 6.3, 2.58], [5.85, 4.36, 3.19], [2.51, 4.4, 3.31], [2.51, 1.29, 3.82], [5.86, 1.3, 3.88], [4.18, 5.93, 5.68], [0.83, 5.94, 5.69], [4.18, 2.83, 6.27], [0.83, 2.84, 6.29], [5.86, 0.89, 7.01], [2.51, 0.9, 7.01], [5.84, 5.37, 7.64], [2.52, 5.38, 7.65], [0.87, 2.47, 9.38], [4.18, 2.43, 9.45], [4.18, 6.85, 10.02], [0.79, 6.94, 10.13], [5.85, 5.03, 10.79], [2.52, 5.01, 10.82], [5.85, 1.89, 11.46], [2.52, 1.91, 11.46], [0.76, 6.99, 13.0], [4.16, 4.66, 13.48], [4.18, 2.18, 13.5], [0.84, 3.11, 13.7], [2.51, 5.79, 15.32], [5.86, 5.79, 15.31], [2.48, 1.28, 15.92], [5.88, 1.29, 15.92], [0.86, 3.24, 16.54], [4.18, 3.19, 16.71], [4.18, 6.29, 17.26], [0.84, 6.32, 17.24], [2.49, 1.64, 19.01], [5.86, 1.64, 19.02], [2.49, 4.74, 19.67], [5.87, 4.73, 19.67], [0.83, 6.66, 20.38], [4.18, 6.65, 20.38], [0.83, 2.19, 20.96], [4.18, 2.18, 20.99], [5.86, 5.09, 22.78], [2.5, 5.09, 22.84], [2.51, 0.63, 23.35], [5.85, 0.6, 23.47], [0.83, 2.53, 24.07], [4.18, 2.53, 24.07], [0.83, 13.86, 2.58], [4.18, 13.86, 2.58], [5.86, 11.92, 3.19], [2.51, 11.96, 3.31], [2.51, 8.85, 3.82], [5.85, 8.85, 3.88], [4.18, 13.48, 5.67], [0.84, 13.49, 5.69], [4.18, 10.4, 6.29], [0.84, 10.4, 6.29], [5.85, 8.47, 7.0], [2.51, 8.48, 7.01], [5.86, 12.91, 7.64], [2.5, 12.92, 7.65], [0.8, 10.02, 9.37], [4.18, 10.02, 9.6], [4.18, 14.41, 9.98], [0.89, 14.5, 10.13], [5.85, 12.51, 10.75], [2.51, 12.51, 10.75], [6.08, 9.46, 11.36], [2.27, 9.45, 11.36], [0.91, 14.53, 13.01], [4.18, 13.82, 13.16], [4.18, 11.06, 13.37], [0.83, 10.67, 13.7], [2.48, 13.4, 15.19], [5.88, 13.4, 15.19], [2.53, 8.92, 15.75], [5.83, 8.93, 15.75], [0.81, 10.8, 16.54], [4.18, 10.77, 16.6], [4.18, 13.87, 17.17], [0.83, 13.88, 17.24], [2.52, 9.21, 18.99], [5.84, 9.2, 19.01], [2.52, 12.3, 19.63], [5.85, 12.29, 19.63], [0.84, 14.22, 20.37], [4.18, 14.22, 20.37], [0.84, 9.75, 20.96], [4.18, 9.76, 20.96], [5.85, 12.65, 22.78], [2.51, 12.65, 22.84], [2.51, 8.19, 23.34], [5.85, 8.15, 23.46], [0.84, 10.08, 24.08], [4.18, 10.08, 24.08], [0.83, 2.86, 4.02], [4.18, 2.86, 4.02], [2.5, 6.6, 4.13], [5.85, 6.56, 4.14], [4.18, 0.62, 5.44], [0.84, 0.64, 5.45], [5.86, 4.35, 5.5], [2.5, 4.35, 5.54], [4.18, 6.97, 7.79], [0.84, 6.95, 7.82], [5.83, 3.1, 7.84], [2.53, 3.1, 7.84], [0.88, 4.75, 9.2], [4.18, 4.68, 9.19], [5.85, 0.87, 9.28], [2.51, 0.87, 9.28], [0.85, 3.5, 11.45], [4.21, 3.5, 11.51], [5.83, 7.22, 11.59], [1.99, 5.06, 13.11], [6.33, 5.04, 13.08], [6.14, 1.2, 13.68], [2.22, 1.2, 13.68], [5.62, 3.49, 15.01], [2.74, 3.49, 15.02], [4.19, 7.37, 15.28], [0.89, 7.37, 15.22], [5.87, 4.71, 17.41], [2.49, 4.71, 17.41], [4.18, 1.0, 17.46], [0.8, 1.05, 17.45], [2.5, 6.94, 18.82], [5.85, 6.94, 18.82], [0.83, 3.23, 18.84], [4.18, 3.23, 18.91], [2.5, 0.6, 21.12], [5.86, 0.6, 21.16], [0.82, 4.45, 21.21], [4.18, 4.45, 21.22], [5.86, 2.8, 22.52], [2.5, 2.84, 22.53], [0.83, 6.66, 22.64], [4.18, 6.65, 22.64], [0.83, 10.42, 4.02], [4.18, 10.42, 4.02], [2.51, 14.16, 4.13], [5.85, 14.12, 4.14], [4.18, 8.19, 5.44], [0.84, 8.2, 5.45], [5.86, 11.91, 5.49], [2.5, 11.91, 5.53], [4.18, 14.5, 7.77], [0.83, 14.51, 7.82], [5.84, 10.66, 7.87], [2.52, 10.67, 7.87], [0.8, 12.3, 9.2], [4.18, 12.22, 9.22], [5.85, 8.45, 9.27], [2.51, 8.45, 9.27], [0.81, 11.05, 11.45], [4.18, 9.07, 12.27], [5.64, 14.72, 11.62], [2.71, 14.72, 11.62], [2.28, 12.5, 13.01], [6.07, 12.5, 13.02], [2.53, 7.21, 11.6], [5.8, 11.11, 15.08], [2.56, 11.11, 15.08], [4.18, 14.97, 15.12], [0.78, 14.93, 15.22], [5.86, 12.32, 17.37], [2.5, 12.32, 17.37], [4.18, 8.58, 17.45], [0.87, 8.61, 17.45], [2.51, 14.51, 18.79], [5.85, 14.5, 18.8], [0.84, 10.79, 18.84], [4.18, 10.79, 18.85], [2.51, 8.17, 21.12], [5.85, 8.17, 21.16], [0.86, 12.01, 21.21], [4.17, 12.01, 21.21], [5.85, 10.36, 22.52], [2.51, 10.4, 22.52], [0.83, 14.22, 22.64], [4.18, 14.22, 22.64], [4.18, 7.14, 13.12]]}, "notes_on_the_results": {"doubts": ["For S in place of Ni, with one Ni vacancy, at the boundary: its route along [-101] passes a form with an atom on another element's site, and such routes weren't sought systematically."]}, "run_times": ["search for forms and paths on the learned potential PET-MAD, 2 runs (223 atoms): 35 to 15,187 s each on 16 vCPUs (AMD EPYC, AMD EPYC 9755).", "r²SCAN relaxations of forms, paths and saddles in the DFT code, 47 runs (223 atoms): 209 to 3,269 s each on 16 vCPUs (AMD EPYC, AMD EPYC 9755, Intel Xeon, Intel Xeon 6975P-C, Intel Xeon Platinum 8175M, Intel Xeon Platinum 8259CL).", "search for forms and paths on the learned potential PET-MAD, 16 runs (95 to 223 atoms): 3 to 2,834 s each on 8 vCPUs (AMD EPYC, AMD EPYC 9755, Intel Xeon).", "r²SCAN relaxations of forms, paths and saddles in the DFT code, 16 runs (223 atoms): 14 to 49 s each on one H100.", "force constants on the learned potential PET-MAD, from which DFT's optimiser starts, 15 runs (223 atoms): 72 to 107 s each on 8 vCPUs (AMD EPYC 9755).", "r²SCAN single point, with a search for lower electronic states, in the DFT code, 18 runs (223 atoms): 53 to 77 s each on one H100.", "PBEsol stresses of the perfect crystal, for its lattice, in the DFT code (8 atoms): 54 s on 16 vCPUs (AMD EPYC).", "PBEsol single point, with a search for lower electronic states, in the DFT code, 5 runs (223 atoms): 28 to 36 s each on one H100.", "RPBE stresses of the perfect crystal, for its lattice, in the DFT code (8 atoms): 49 s on 16 vCPUs (AMD EPYC).", "RPBE single point, with a search for lower electronic states, in the DFT code, 5 runs (223 atoms): 29 to 35 s each on one H100.", "r²SCAN single point, with a search for lower electronic states, in the DFT code (224 atoms): 55 s on one H200.", "PBEsol single point, with a search for lower electronic states, in the DFT code (224 atoms): 27 s on one H200.", "RPBE single point, with a search for lower electronic states, in the DFT code (224 atoms): 39 s on one H200.", "r²SCAN relaxations of forms, paths and saddles in the DFT code, 9 runs (95 atoms): 157 to 842 s each on 8 vCPUs (AMD EPYC, Intel Xeon).", "r²SCAN single point, with a search for lower electronic states, in the DFT code, 7 runs (95 to 96 atoms): 362 to 1,147 s each on 8 vCPUs (AMD EPYC, AMD EPYC 9755, Intel Xeon).", "PBEsol single point, with a search for lower electronic states, in the DFT code, 3 runs (95 to 96 atoms): 172 to 273 s each on 8 vCPUs (AMD EPYC).", "RPBE single point, with a search for lower electronic states, in the DFT code, 3 runs (95 to 96 atoms): 156 to 168 s each on 8 vCPUs (AMD EPYC)."]}